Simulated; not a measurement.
{"formula": "Fr2Ni3Se4", "space_group": "Fmmm", "property": "effective masses", "method": {"name": "r²SCAN+rVV10 without spin–orbit coupling or phonons, as the bare bands' conductivity masses, averaged over each edge's carriers at 300 K", "program": "The DFT code and BoltzTraP2 26.3.1", "known_error": "We have no test on the edges of a gap that may lie between d levels, whose masses depend strongly on the functional."}, "notes": ["A carrier's mass is the harmonic mean over directions.", "The distance to the next band is the least at one k-point, among the states within 0.1 eV of the edge.", "Values are capped at 50 mₑ. A heavier mass is only rough, and the interpolation's noise can make it far too light.", "Coordinates of k are in the reciprocal axes of the conventional cell.", "The remaining notes are on the crystal's structure and ground state.", "Nearly all the compounds of Fr from which the hull is built are copies of like elements' compounds, so a missing competing phase is likelier than usual."], "caution": "Some of these results are doubtful; see the notes after them.", "structure": {"cell": {"a": 6.196, "b": 10.572, "c": 14.85}, "sites": [["Fr", "8i", 0, 0, 0.339], ["Ni", "4a", 0, 0, 0], ["Ni", "8e", 0.25, 0.25, 0], ["Se", "16m", 0, 0.1675, 0.1014]], "relaxed_in": "r²SCAN+rVV10", "starting_structure": "a guess, made by putting other elements into another crystal's structure, with its cell estimated from like compounds, by learned potentials and a fit to DFT's volumes"}, "values": {"electron_mass_mₑ": 1.1, "electron_masses_by_direction_mₑ": {"along a": 0.65, "along b": 1.2, "along c": 2.0}, "electron_density_of_states_mass_mₑ": 3.2, "effective_density_of_conduction_states_at_300_K_per_cm3": 1.4e+20, "conduction_bottom_at": "near k = (0.38, 0, 0.99)", "distance_to_the_next_conduction_band_eV": 0.31, "hole_mass_mₑ": 1.7, "hole_masses_by_direction_mₑ": {"along b": 1.2, "along a": 1.2, "along c": "over 50"}, "hole_density_of_states_mass_mₑ": 4.6, "effective_density_of_valence_states_at_300_K_per_cm3": 2.5e+20, "valence_top_at": "near k = (0.68, 0, 0)", "distance_to_the_next_valence_band_eV": 0.18}, "ground_state": {"method": "r²SCAN+rVV10", "program": "dft", "energy_above_hull_meV_per_atom": 0, "magnetic_order": "none"}, "notes_on_the_results": {"notes": ["Holes, whose edge lies at a point near k = (0.68, 0, 0): 1.16 mₑ along b, 1.17 along a and 170 along c, with a harmonic mean of 1.75. Their density-of-states mass, with all bands and valleys, is 4.59 mₑ. At the edge's own wavevector, the next band lies 0.35 eV lower. Among the states within 0.1 eV of the edge, that vertical distance falls to about 0.18 eV.", "The gap of these bands, 0.85 eV, is well under HSE06's with spin–orbit coupling, 1.95, but HSE06 can overstate the gaps of such compounds, so either may be the nearer.", "The remaining notes are on the crystal's structure and ground state.", "At its size, the gap in r²SCAN+rVV10 is typically 20 to 40% too narrow, by our tests, and can be under half the real one."]}, "run_times": {"this_property": ["r²SCAN+rVV10 single point with band energies, 5 runs (9 atoms, 5×5×5 k-mesh): from 22 s (bands at 48 k-points) to 51 s (bands at 267 k-points) on 16 vCPUs (Intel Xeon), summing to 3.4 min.", "r²SCAN+rVV10 single point with band energies (9 atoms, 5×5×5 k-mesh, bands at 2 k-points): 29 s on 4 vCPUs (AMD EPYC).", "BoltzTraP2, band interpolation and Boltzmann transport (9 atoms, 6 bands, 528 irreducible k-points): 7 s on 4 vCPUs (AMD EPYC).", "Together these used 57 vCPU-minutes."]}}